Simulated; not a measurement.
{"formula": "ScNi6In6", "space_group": "Immm", "property": "orbital make-up of the electronic states", "method": {"name": "r²SCAN, with Löwdin's projections of the states", "program": "our DFT code", "known_error": "In our tests on 61 crystals, our DFT code and VASP agreed within 0.05 eV on a centre and 1 point on a share nine times in ten, but another choice of orbitals often changes a share by 10 to 60% of itself, and typically moves a centre by 0.1 eV, or by 0.3 for an early metal's d and 0.7 for a metal's p."}, "notes": ["Our DFT code projects the states on free atoms' orbitals, made orthogonal by Löwdin's method, and our own script averages over energy, so counts and shares are approximate.", "A shell's centre is the mean energy of the middle 80% of its filled states, over all its element's atoms, and its marks are the means around their 10% and 90% points. Its count includes its share of the bonds, so a formally empty shell has one too.", "Energies are from the Fermi level, and states are counted down to −12 eV, or −17 for Sc 3d, In 5s and In 5p. A shell may have gaps between its marks, so its centre is a mean and needn't be a level. Weight in a distant band can pull a mark far out, and the centre too.", "Densities of states are of both spins, and are converged to about 5%, except beside narrow peaks and in dips. Those at the Fermi level are averaged over about 0.1 eV, so beside a steep edge they take in its tail.", "The rest of the states lies in shells that aren't named, such as most elements' outer s, or in no orbital, as between the atoms. Most metals' empty p shells aren't projected on, so their neighbours' counts and shares take in part of that weight.", "The d shell of Sc is wide enough to take in part of the neighbours' states, so its weight in the filled states and at the Fermi level can be too high.", "These states are calculated without spin–orbit coupling, which would split In 5p."], "caution": "The crystal's structure or ground state is in some doubt; see the notes after the results.", "values": {"filled_shells": {"Sc 3d": {"electrons_per_atom": 1.9, "centre_eV": -1.99, "lower_mark_eV": -5.6, "upper_mark_eV": -0.2}, "Ni 3d": {"electrons_per_atom": 8.9, "centre_eV": -1.75, "lower_mark_eV": -3.1, "upper_mark_eV": -0.8}, "In 5s": {"electrons_per_atom": 1.2, "centre_eV": -6.03, "lower_mark_eV": -9.2, "upper_mark_eV": -2.2}, "In 5p": {"electrons_per_atom": 2.3, "centre_eV": -3.61, "lower_mark_eV": -7.8, "upper_mark_eV": -0.8}}, "states_at_the_fermi_level_per_eV_per_atom": 0.53, "mean_states_per_eV_per_atom_in_ranges_from_the_fermi_level": {"−1.5 to 0 eV": 1.34, "−0.3 to 0 eV": 0.56, "0 to 0.3 eV": 0.59, "0 to 1.5 eV": 0.44}, "shares_at_the_fermi_level_percent": {"Ni 3d": 50, "In 5p": 29, "Sc 3d": 14, "In 5s": 3, "the rest": 4}, "states_at_the_fermi_level_per_eV_per_atom_of_its_element": {"Sc 3d": 0.99, "Ni 3d": 0.58, "In 5s": 0.036, "In 5p": 0.33}}, "structure": {"cell": {"a": 5.226, "b": 8.799, "c": 9.047}, "sites": [["Sc", "2a", 0, 0, 0], ["Ni", "4h", 0, 0.2593, 0.5], ["Ni", "8k", 0.25, 0.25, 0.25], ["In", "4g", 0, 0.3261, 0], ["In", "4i", 0, 0, 0.3381], ["In", "4j", 0.5, 0, 0.1733]], "relaxed_in": "r²SCAN", "starting_structure": "a guess, made by putting other elements into a known structure and scaling its cell"}, "ground_state": {"method": "r²SCAN", "program": "our DFT code", "energy_above_hull_meV_per_atom": 63, "magnetic_order": "ferromagnetic", "kind_of_order_is_decided_in_this_method": false}, "notes_on_the_results": {"notes": ["Within 1.5 eV of the Fermi level the density of states, per eV and atom and averaged over about 0.1 eV, is highest (2.69) at −1.05 eV. It stays above half of that from −2.63 to −0.73 eV, which reaches beyond those 1.5 eV. Within 1.5 eV of the Fermi level it is lowest (0.29) at +1.25 eV.", "The remaining notes are on the crystal's structure and ground state.", "The magnetic order is undecided, since the lowest states are too close to rank with confidence. DFT often gives a metal weak moments that the real one lacks, so this one's may not be real."]}, "run_times": {"this_property": ["Our DFT code, r²SCAN single point with density of states (13 atoms, 8×8×8 k-mesh, 15×15×15 k-mesh for the density of states, spin-polarised): 2.6 min on 16 vCPUs (AMD EPYC)."]}}